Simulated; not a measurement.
{"subject": "Segregation of P to the Σ3 (111)[1-10] symmetric tilt boundary of Mo (bcc)", "series": ["Guests at the Σ3 (111)[1-10] symmetric tilt boundary of Mo (bcc), in which the guest changes", "P at the grain boundaries of Mo (bcc), in which the boundary changes", "P at the Σ3 (111)[1-10] symmetric tilt boundary of bcc metals, in which the host changes"], "method": "Plane-wave PAW r²SCAN, at a cutoff of 450 eV, with no spin–orbit coupling, zero-point energy or entropy. The periodic cell has 120 sites and one guest for every 0.69 nm² of the boundary, 8.9 Å from its images. Its size is fixed, and its second boundary, whose atoms are held, is 13.9 Å away. The learned potential PET-MAD proposed forms at the boundary from 66 starts. r²SCAN relaxed 8 of those forms, mostly the likeliest to be lowest. The perfect crystal, in a cell of 128 sites, was searched likewise. The starts had the guest both on sites and in holes, and an atom that it replaces goes to the perfect crystal. One of the forms at the boundary came instead from our search for this guest's hops. The boundary has more symmetry than the whole cell, so some of the forms that were relaxed may be near copies. Only the lowest of any that match is listed. A guest beside a vacancy wasn't tried, and a large one may lie lower there. Relaxations ran to 0.015 eV/Å, looser than the program's default, on 6 k-points with a Gaussian smearing of 0.25 eV. Each energy is a single point on 30 k-points, at a smearing of 0.15 eV, with a search for lower electronic states, extrapolated to no smearing. In those the program solves a few k-points and interpolates to the rest, which isn't its default, and the search's trials take a coarser mesh. The other cells' meshes are about as dense. The other methods are such single points on r²SCAN's lowest structures, scaled to their own volume of Mo: PBEsol (300 eV, lengths × 0.9932) and RPBE (300 eV, lengths × 1.008). Neighbours are an element's atoms up to 1.25 times as far as its nearest. A segregation energy is a form's energy less that of the guest's lowest form in the perfect crystal, so a negative one means that the boundary binds it. Whether the guest would dissolve or precipitate isn't tested.", "known_errors": "In our tests on 14 cases in metals, twice the area moved the lowest segregation energy by 0.04 eV on average (6% of the mean size, and at most 0.20 eV), and the change in the work of separation by 0.05 eV on average (5% of the mean size, and at most 0.39 eV). Harder searches on other potentials found a form over 0.05 eV lower, in the bulk or at the boundary, in none of 40 random cases, and on the faces in 1 of 40.", "lab_check": "This sort missed its lab check, of segregation energies in metals. Differences between guests' enthalpies in one metal were off by 0.43 eV, or 139% of their measured size. The median of three of our higher-energy boundaries stood for a polycrystal. Ours is the lowest site's energy at 0 K, while a measurement is made hot, and averages over many sites.", "clean_boundary": {"method": "r²SCAN", "crystal": "bcc", "sigma": 3, "disorientation_deg": 60.0, "energy_J_m2": 2.026, "excess_volume_A": 0.26, "work_of_separation_J_m2": 4.41, "roomiest_hole_radius_A": 2.1, "roomiest_hole_radius_in_the_bulk_A": 1.76, "repeat_in_coincidence_cells": 1, "found_by": "A search of 2,861 trials on interatomic potentials, ranked by the learned PET-MAD, varied the grains' slide, the boundary's number of atoms and its repeat, at the crystal's composition. r²SCAN relaxed the lowest candidates, and this is the lowest of those that ended soundly, or the simplest that ties with it. Another form lies within 3% of its energy."}, "doubts": ["Some of these results are doubtful; see the notes after them."], "in_the_perfect_crystal": [{"form": "in place of Mo", "r²SCAN": {"site_without_the_guest": {"neighbours": "14 Mo at a mean 2.91 Å", "Voronoi_volume_A3": 15.6}, "guest_to_neighbours_A": {"Mo": [2.72, 2.72, 2.72, 2.72, 2.72, 2.72, 2.72, 2.72, 3.14, 3.14, 3.14, 3.14, 3.14, 3.14]}, "guest_Voronoi_volume_A3": 15.5, "largest_move_of_the_host_A": 0.01, "guest_Bader_charge_e": -1.04}}], "at_the_boundary": [{"form": "interstitial, on the plane", "r²SCAN": {"nearest_site_of_the_clean_cell_A": 1.92, "guest_to_neighbours_A": {"Mo": [2.24, 2.24, 2.56, 2.57, 2.57]}, "guest_Voronoi_volume_A3": 13.0, "largest_move_of_the_host_A": 0.33, "guest_Bader_charge_e": -1.05, "segregation_energy_eV": -1.83}}, {"form": "in place of Mo, 1.2 Å from the plane", "r²SCAN": {"site_without_the_guest": {"neighbours": "10 Mo at a mean 2.76 Å", "Voronoi_volume_A3": 15.4}, "guest_to_neighbours_A": {"Mo": [2.38, 2.44, 2.48, 2.62, 2.64, 2.71, 2.78, 2.86, 2.88]}, "guest_Voronoi_volume_A3": 14.3, "largest_move_of_the_host_A": 0.26, "guest_Bader_charge_e": -1.16, "segregation_energy_eV": -1.8}}, {"form": "in place of Mo, 1.2 Å from the plane (the tightest site)", "r²SCAN": {"site_without_the_guest": {"neighbours": "10 Mo at a mean 2.77 Å", "Voronoi_volume_A3": 15.4}, "guest_to_neighbours_A": {"Mo": [2.38, 2.43, 2.49, 2.62, 2.63, 2.7, 2.83, 2.86, 2.88]}, "guest_Voronoi_volume_A3": 14.3, "largest_move_of_the_host_A": 0.26, "guest_Bader_charge_e": -1.16, "segregation_energy_eV": -1.79}}, {"form": "near a site of Mo, whose atom it has pushed into a hole, 2.6 Å from the plane", "r²SCAN": {"site_without_the_guest": {"neighbours": "13 Mo at a mean 2.93 Å", "Voronoi_volume_A3": 17.0}, "guest_to_the_pushed_atom_A": 2.25, "guest_off_that_site_A": 0.75, "guest_to_neighbours_A": {"Mo": [2.25, 2.29, 2.44, 2.64, 2.65, 2.75, 2.76, 2.77, 2.8]}, "guest_Voronoi_volume_A3": 13.3, "largest_move_of_the_host_but_for_the_pushed_atom_A": 0.22, "guest_Bader_charge_e": -1.07, "segregation_energy_eV": -1.29}}, {"form": "near a site of Mo, whose atom it has pushed into a hole, 2.6 Å from the plane", "r²SCAN": {"site_without_the_guest": {"neighbours": "13 Mo at a mean 2.94 Å", "Voronoi_volume_A3": 17.0}, "guest_to_the_pushed_atom_A": 2.25, "guest_off_that_site_A": 0.75, "guest_to_neighbours_A": {"Mo": [2.25, 2.29, 2.45, 2.63, 2.65, 2.74, 2.76, 2.78]}, "guest_Voronoi_volume_A3": 13.3, "largest_move_of_the_host_but_for_the_pushed_atom_A": 0.23, "guest_Bader_charge_e": -1.07, "segregation_energy_eV": -1.27}}, {"form": "in place of Mo, 1.9 Å from the plane", "r²SCAN": {"site_without_the_guest": {"neighbours": "13 Mo at a mean 2.93 Å", "Voronoi_volume_A3": 17.0}, "guest_off_that_site_A": 0.39, "guest_to_neighbours_A": {"Mo": [2.47, 2.58, 2.6, 2.62, 2.64, 2.64, 2.64, 2.99, 2.99, 2.99]}, "guest_Voronoi_volume_A3": 15.6, "largest_move_of_the_host_A": 0.22, "guest_Bader_charge_e": -1.08, "segregation_energy_eV": -0.81}}, {"form": "in place of Mo, on the plane (the roomiest site)", "r²SCAN": {"site_without_the_guest": {"neighbours": "14 Mo at a mean 3.00 Å", "Voronoi_volume_A3": 18.1}, "guest_off_that_site_A": 0.4, "guest_to_neighbours_A": {"Mo": [2.62, 2.66, 2.68, 2.74, 2.77, 2.8, 2.93, 3.01, 3.1, 3.1, 3.19]}, "guest_Voronoi_volume_A3": 17.6, "largest_move_of_the_host_A": 0.15, "guest_Bader_charge_e": -0.96, "segregation_energy_eV": -0.36}}], "lowest_form": {"segregation_energy_eV": {"r²SCAN": -1.83, "PBEsol": -1.58, "RPBE": -1.64}, "agreement": "The methods agree on the sign. In r²SCAN, PBEsol and RPBE the boundary binds the guest. They span 0.25 eV, or 14% of the largest."}, "cohesion": {"method": "The cell is parted at the weakest cut that was found for the clean boundary (others may be as weak) by 13 Å of vacuum, with a dipole correction, and relaxed. The change in the work of separation is the guest's energy on the faces less that in its lowest form at the boundary (Rice and Wang's measure), so a positive one strengthens it and a negative one embrittles it. This is ideal brittle parting, with no plasticity, and it matters only as far as the guest gathers there. r²SCAN relaxed 2 of the potential's forms on the faces.", "lab_check": "This sort passed its lab check, of the sign of a guest's effect on cohesion in metals. Most of those measurements are loose, and the size of the change is unchecked.", "with_the_guest_in_its_lowest_form_on_or_just_under_either_face": {"form": "added, 0.8 Å beyond the outermost plane of a face", "r²SCAN": {"guest_to_neighbours_A": {"Mo": [2.45, 2.62, 2.63, 2.64, 2.95, 2.96, 2.97]}, "largest_move_of_the_host_A": 0.23, "guest_Bader_charge_e": -0.98, "change_in_work_function_eV": 0.2, "segregation_energy_eV": -2.56}, "change_in_work_of_separation_eV_per_guest": {"r²SCAN": -0.73, "PBEsol": -0.65, "RPBE": -0.72}, "at_this_coverage": {"r²SCAN": {"J_m2": -0.17, "percent_of_the_clean_work": -3.9}}, "agreement": "The methods agree on the sign. In r²SCAN, PBEsol and RPBE it lowers the work of separation of the boundary. They span 0.08 eV, or 11% of the largest."}, "with_the_guest_left_where_that_cut_finds_it": "the same form"}, "structure": {"about": "The lowest form at the boundary, relaxed in r²SCAN, in Å, from the guest outwards. The boundary is normal to z.", "cell": [[8.912, 0.0, 0.0], [4.456, 7.718, 0.0], [0.0, 0.0, 27.811]], "atoms": "P 0.00 0.00 0.00; Mo -0.03 0.09 -2.24; Mo 0.05 -0.09 2.24; Mo -2.22 1.29 0.00; Mo 0.01 -2.57 0.00; Mo 2.23 1.28 0.00; Mo 0.04 2.51 1.25; Mo 2.21 -1.22 -1.25; Mo -2.25 -1.22 -1.24; Mo -2.20 -1.36 1.24; Mo 2.27 -1.36 1.23; Mo -0.02 2.65 -1.23; Mo -0.03 -2.52 -2.93; Mo -2.22 1.22 2.93; Mo 2.30 1.22 2.93; Mo 2.23 1.39 -2.93; Mo -2.29 1.39 -2.92; Mo 0.04 -2.69 2.92; Mo 0.05 2.50 3.85; Mo 2.21 -1.20 -3.85; Mo -2.27 -1.20 -3.84; Mo -2.20 -1.38 3.84; Mo 2.29 -1.38 3.84; Mo -0.03 2.68 -3.84; Mo -2.19 3.78 1.95; Mo 2.20 -3.79 -1.95; Mo -0.04 0.10 -4.81; Mo 0.05 -0.10 4.81; Mo -2.25 -3.79 -1.95; Mo 2.27 3.78 1.94; Mo -4.42 -0.07 1.95; Mo 4.43 0.08 -1.94; Mo -4.45 -2.57 0.00; Mo 4.49 2.50 1.23; Mo 4.43 2.64 -1.23; Mo -4.48 -2.49 -2.86; Mo -4.41 -2.65 2.86; Mo -0.04 -2.48 -5.63; Mo -2.18 1.19 5.63; Mo 2.28 1.19 5.63; Mo 2.20 1.39 -5.63; Mo -2.27 1.39 -5.63; Mo 0.05 -2.67 5.63; Mo 4.50 2.49 3.83; Mo -2.18 3.77 4.71; Mo 2.20 -3.76 -4.71; Mo 4.43 2.66 -3.83; Mo -2.27 -3.76 -4.71; Mo 2.27 3.77 4.71; Mo -4.41 -0.10 4.72; Mo 4.42 0.09 -4.71; Mo 0.05 2.48 6.54; Mo 2.20 -1.18 -6.54; Mo -2.27 -1.18 -6.54; Mo -2.18 -1.39 6.54; Mo 2.29 -1.39 6.54; Mo -0.04 2.69 -6.54; Mo 0.05 -0.11 7.45; Mo -0.04 0.11 -7.46; Mo -4.49 -2.47 -5.62; Mo -4.41 -2.67 5.62; Mo 4.51 2.47 6.53; Mo 4.42 2.68 -6.53; Mo -2.18 3.75 7.44; Mo 2.19 -3.75 -7.44; Mo -2.27 -3.75 -7.44; Mo 2.28 3.75 7.44; Mo -4.40 -0.11 7.44; Mo 4.41 0.11 -7.44; Mo -0.04 -2.46 -8.36; Mo -2.18 1.17 8.36; Mo 2.28 1.17 8.36; Mo 2.19 1.40 -8.36; Mo -2.27 1.40 -8.36; Mo 0.05 -2.69 8.36; Mo 0.06 2.45 9.26; Mo 2.18 -1.17 -9.26; Mo -2.28 -1.17 -9.26; Mo -2.18 -1.41 9.26; Mo 2.28 -1.41 9.26; Mo -0.05 2.69 -9.26; Mo -4.50 -2.46 -8.36; Mo -4.40 -2.69 8.36; Mo 0.05 -0.12 10.14; Mo -0.05 0.12 -10.14; Mo 4.51 2.45 9.26; Mo 4.41 2.69 -9.26; Mo -2.17 3.74 10.14; Mo 2.18 -3.74 -10.14; Mo -2.27 -3.74 -10.14; Mo 2.28 3.74 10.14; Mo -4.40 -0.12 10.14; Mo 4.41 0.12 -10.14; Mo -0.05 -2.45 -11.07; Mo -2.17 1.16 11.07; Mo 2.29 1.16 11.07; Mo 2.18 1.41 -11.07; Mo -2.28 1.41 -11.07; Mo 0.06 -2.70 11.07; Mo -4.51 -2.45 -11.07; Mo -4.40 -2.70 11.07; Mo 0.05 2.45 11.99; Mo 2.18 -1.16 -11.99; Mo -2.28 -1.16 -11.99; Mo -2.17 -1.41 11.99; Mo 2.28 -1.41 11.99; Mo -0.05 2.70 -11.99; Mo 0.06 -0.13 12.69; Mo -0.05 0.13 -12.69; Mo 4.51 2.45 11.99; Mo 4.40 2.70 -11.99; Mo -2.17 3.73 12.69; Mo 2.17 -3.73 -12.69; Mo 2.29 3.73 12.69; Mo -2.28 -3.73 -12.69; Mo -4.40 -0.13 12.69; Mo 4.40 0.13 -12.69; Mo -2.23 1.29 -13.90; Mo 0.00 -2.57 -13.90; Mo 2.23 1.29 -13.90; Mo -4.45 -2.57 -13.90"}, "notes_on_the_results": {"doubts": ["Some forms at the boundary were set aside, since their host stayed below the clean cell's energy without the guest. So that cell isn't its own lowest form."]}, "run_times": ["relaxations with the learned potential PET-MAD, which propose the guest's sites, 3 runs (120 to 128 atoms): 107 to 170 s each on 16 vCPUs (AMD EPYC, AMD EPYC 9755, Intel Xeon).", "r²SCAN relaxation, 24 runs (119 to 129 atoms): 177 to 2,582 s each on 8 vCPUs (AMD EPYC, AMD EPYC 9755, Intel Xeon).", "r²SCAN single point, with a search for lower electronic states, in the DFT code (128 atoms): 340 s on 16 vCPUs (AMD EPYC).", "r²SCAN single point, with a search for lower electronic states, in the DFT code, 10 runs (120 to 128 atoms): 34 to 62 s each on one H200.", "PBEsol stresses of the perfect crystal, for its lattice, in the DFT code (1 atoms): 5 s on 16 vCPUs (AMD EPYC).", "PBEsol single point, with a search for lower electronic states, in the DFT code, 4 runs (120 to 128 atoms): 23 to 25 s each on one H200.", "PBEsol single point, with a search for lower electronic states, in the DFT code (128 atoms): 144 s on 16 vCPUs (AMD EPYC).", "RPBE stresses of the perfect crystal, for its lattice, in the DFT code (1 atoms): 4 s on 16 vCPUs (AMD EPYC).", "RPBE single point, with a search for lower electronic states, in the DFT code, 3 runs (120 to 128 atoms): 16 to 23 s each on one H200.", "RPBE single point, with a search for lower electronic states, in the DFT code (128 atoms): 100 s on 16 vCPUs (AMD EPYC).", "r²SCAN relaxation, in which at least one calculation stopped for want of memory, 3 runs: 527 to 936 s each on 8 vCPUs (AMD EPYC, AMD EPYC 9755).", "r²SCAN relaxation (120 atoms): 19 s on one H200.", "r²SCAN relaxation, 2 runs (120 to 121 atoms): 15 to 17 s each on one H100.", "r²SCAN single point, with a search for lower electronic states, in the DFT code, 2 runs (120 to 121 atoms): 65 to 67 s each on one H100.", "PBEsol single point, with a search for lower electronic states, in the DFT code (121 atoms): 28 s on one H100.", "RPBE single point, with a search for lower electronic states, in the DFT code, 2 runs (120 to 121 atoms): 25 to 26 s each on one H100."]}